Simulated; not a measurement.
{"film": "amorphous In–Sn–Zn oxide (In:Sn:Zn = 1:1:1)", "defect": "an oxygen vacancy", "series": "Oxygen vacancies in amorphous In–Sn–Zn oxide (In:Sn:Zn = 1:1:1), from site to site", "method": "Plane-wave PAW DFT in our DFT code, at the one k-point (¼, ¼, ¼) and at the film's own fixed lattice. r²SCAN found the structures, with the middle of a smooth cutoff at 330 eV in the searches and then at 540 eV. HSE06, DD-PBE0 and HISS are single points at those structures, at 510 eV. DD-PBE0 has 1/ε∞ = 0.256 of exact exchange, by the film's calculated ε∞, and HISS is a double range-separated hybrid. An even number of electrons was relaxed without spin, and then tested for a lower magnetic state in r²SCAN, but in the hybrids only at saddles with a narrow gap. \"HSE06, relaxed\" is no single point, but has each structure converged again in HSE06. At each charge DFT relaxed starting structures about the site, and for a full shell that stayed there a learned potential proposed more. The lowest form at the site was taken, which needn't be the lowest in the cell. Where hops were searched, it then settled, step by step, into any lower minimum that it reaches with its electrons kept, either over less than 0.2 eV or, if that minimum is no hop away, by a way no higher than its lowest hop. Values are for the settled form unless they say otherwise. A vacancy lies at that O site of the perfect film which is left over when all O are matched to those by the least movement, so it can move while trapped electrons stay on some of the same metals. An ionised one often settles at another site, and its main level then includes that move. Annealing, which wasn't done, would let an ionised one find lower sites and the glass close up further about it, and so raise its levels. Where no other start held two electrons, some moved metals or an O by 1 to 3 Å to make room for them, and how fast such a form arises is unknown. A hop moves an O or H by over 1.5 Å to another site, or changes what an H is bonded to. It keeps any trapped electrons at every minimum and saddle on its way, and in r²SCAN has a barrier back of at least 0.15 eV. Its barrier is r²SCAN's highest saddle over the start, with no zero-point energy or correction for images. Where it has several, those within 0.1 eV of that one were tested too, and some lower ones, as where its prefactor is large. Its rate adds the waiting time over any of them that lengthens the wait by a quarter or more in some method. An untested one may still be the slowest. A rate is along that one way, and counts no time in any minimum but the start. A hop's end may fall further. A single hop may be undone, so these aren't the activation energies of diffusion. Climbing-image nudged elastic bands (NEBs) ran towards the likeliest neighbouring minima. A saddle was sought at each hump, and any that converged was relaxed down both sides, until saddles, or NEBs with no hump, joined the two ends, or a few rounds had run. The lowest hops found are given, with each sort of end in turn. Rates are from harmonic transition-state theory with quantum modes and no thermal expansion, times Skodje and Truhlar's tunnelling factor for a parabolic barrier. A prefactor is one saddle's rate divided by exp(−barrier/kT), so it includes the zero-point energy, which the barrier leaves out. Every method's rate has r²SCAN's prefactor, in which any other mode within 15 cm⁻¹ of zero counts as 15. The modes are the whole cell's, at the lower cutoff. Structures and charges are r²SCAN's. A metal counts as bonded to O and to H within 2.65 and 2.45 Å for In, 2.6 and 2.35 Å for Sn and 2.5 and 2.25 Å for Zn. A bond to O is broken or made if it passes that by 0.15 Å on both sides. Coordinates are in Å from the O, the vacant site, the H or the middle of two H.", "film's_making": "The film is modelled by 6 cubic and periodic cells of 150 atoms, with no surface and no hydrogen of their own. They're fully oxidised (In at +3, Sn at +4, Zn at +2), so no cation dopes them, and they have no carriers. A learned potential cooled each from a melt, at 30 K/ps from 1,900 to 700 K, at no pressure. Its cations began mixed at random, and cells so small can't show whether they would separate. 1 more of this film's cells was dropped for beginning to crystallise. r²SCAN relaxed the cells to zero pressure, though a cube keeps a shear stress, mostly of 1 to 2 GPa, and aged them: it put a vacancy (neutral, and +2) or a proton at each O, or a hydride beside each metal atom, relaxed, undid that and relaxed again, and kept forms that were over 0.04 eV lower with no O–O or metal–metal bond. A wider search can still find lower ones. A sputtered or ALD film isn't made so, and its structure may differ.", "known_errors": "A random sample of defects was repeated, across some tens of amorphous oxides of In or Sn with various other cations. At the same structures, 55 r²SCAN barriers differed in VASP by 0.04 eV (root mean square; 5% of their mean). Against the RPA at the same structures, 227 barriers differed by 14% of their mean in r²SCAN, 8% in HSE06, 7% in DD-PBE0 and 18% in HISS (root mean squares). On average r²SCAN's were 7% lower, and HISS's 7% higher. The following tests are of the same methods in amorphous In–Ga–Zn oxides, and not in this film. At 34 sites r²SCAN's search was repeated with twice the effort and another seed. Of their 50 lowest barriers, 37 stayed within 0.05 eV. The rest moved by a median of 24%, and three several-fold, mostly as the defect began in another form. At the full cutoff and with opposite finite differences, 12 hops' r²SCAN prefactors moved by 0.08 of a decade (root mean square; 20%), but the harmonic approximation itself wasn't tested. Converged again in cells eight times as large, in r²SCAN at the lower cutoff, 61 barriers moved by 0.10 eV (root mean square; 12% of their mean), and most where the defect rearranges the film widely. Nine more had saddles whose filled level lay over r²SCAN's conduction edge or within 0.3 eV of it, and at least four of those ionised. Even with their electrons kept at the defect, the nine fell by 25% on average (17% in HSE06 at those structures), and two by over 75%. ", "lab_check": "Nothing that this method gives for defects in this film has been checked against measurements. Against six measured amorphous oxides with Sn or Mg, HSE06's gaps were on average 31% too narrow, and HISS's and DD-PBE0's 12 and 15% off (root mean squares). What follows is of the same method in oxides of In, Ga and Zn alone. We found no measured barrier or rate that is known to be this defect's, so these values are unchecked. Models of films' anneals and transistors' drift that were built on like calculations have missed their tests against measurements.", "cell": {"atoms": "In20 Sn20 Zn20 O90", "side_Å": 12.37, "film's_density_g/cm³": 6.49}, "site": "cell 1, site 119 (InSn2Zn), an O that was chosen at random, apart from its cell's others, but its defect then led to a lower form of the cell, in which it needn't be a typical one", "charges": [{"charge": "+2", "start": {"vacant_O_site_in_the_perfect_film": {"its_metals_(and_how_many_O_each_has)": "Sn at 2.03 Å (6 O), Zn at 2.03 Å (4 O), Sn at 2.09 Å (6 O), In at 2.28 Å (5 O)", "Bader_charge_e": -1.32, "electron's_potential_energy_over_the_mean_at_O_eV": -0.32}}, "search": "12 relaxations at neighbouring places, 25 NEBs and 28 saddles", "hops": [{"hop": "the vacancy moves", "saddles_on_the_way": 1, "film's_change": {"furthest_move": "O by 2.29 Å", "move_over_0.5_Å": "4 O", "bonds_broken": "2 In–O and 1 Zn–O", "bonds_made": "2 In–O, 3 Sn–O and 1 Zn–O"}, "saddle": {"its_unstable_mode_moves_most": "O", "moving_O's_metals": "Zn at 1.89 Å (3 O), In at 2.16 Å (5 O), In at 2.21 Å (6 O)", "atoms_within_3.5_Å_of_the_moving_O_xyz": "O 0.00 0.00 0.00; Zn 1.04 -0.38 -1.53; In -0.10 -1.65 1.39; In -1.55 1.38 0.77; O -1.72 -0.41 2.08; Zn -2.14 -1.13 -1.26; O 1.45 -0.57 2.33; O 0.07 2.00 2.02; O -1.18 -2.65 -0.17; Sn 1.91 1.30 1.83; O -2.33 1.41 -1.20; O 1.56 1.28 -2.31; O -0.07 3.01 -0.83; O 1.32 -2.17 -1.95", "imaginary_wavenumber_cm⁻¹": 125}, "end": {"metals_about_the_emptied_site": "In2Zn2"}, "end_over_the_start_eV": {"r²SCAN": -0.85, "HSE06": -0.79, "DD-PBE0": -0.78, "HISS": -0.61, "HSE06, relaxed": -0.79}, "barrier_eV": {"r²SCAN": 0.22, "HSE06": 0.27, "DD-PBE0": 0.27, "HISS": 0.38, "HSE06, relaxed": 0.27}, "barrier's_range_across_methods": {"eV": 0.16, "percent_of_their_mean": 57}, "repeats": [{"method": "Exact exchange with RPA correlation in our DFT code, on r²SCAN's orbitals, with a screening cutoff of 200 eV and at the same k-point and structures. The program warns of so coarse a mesh, but in one InGaZnO₄ cell a 2×2×2 one moved a level and two barriers by under 0.01 eV (about 1% of a barrier).", "barrier_eV": 0.23}], "zero-point_change_eV": -0.04, "rates": {"100 °C": {"prefactor_THz": 44.0, "log10_of_the_rate_per_second": {"r²SCAN": 10.7, "HSE06": 10.0, "DD-PBE0": 9.9, "HISS": 8.5, "HSE06, relaxed": 10.0}, "range_in_decades": 2.2}, "250 °C": {"prefactor_THz": 40.0, "log10_of_the_rate_per_second": {"r²SCAN": 11.5, "HSE06": 11.0, "DD-PBE0": 11.0, "HISS": 9.9, "HSE06, relaxed": 11.0}, "range_in_decades": 1.6}, "400 °C": {"prefactor_THz": 38.0, "log10_of_the_rate_per_second": {"r²SCAN": 11.9, "HSE06": 11.6, "DD-PBE0": 11.5, "HISS": 10.7, "HSE06, relaxed": 11.6}, "range_in_decades": 1.2}}}, {"hop": "the vacancy moves", "saddles_on_the_way": 3, "film's_change": {"furthest_move": "Zn by 1.60 Å", "move_over_0.5_Å": "4 Zn, 8 O and 1 In", "bonds_broken": "5 In–O and 6 Zn–O", "bonds_made": "3 In–O, 1 Sn–O and 5 Zn–O"}, "saddle": {"its_unstable_mode_moves_most": "O", "moving_O's_metals": "Sn at 1.98 Å (5 O), In at 2.15 Å (4 O), Sn at 2.44 Å (6 O)", "atoms_within_3.5_Å_of_the_moving_O_xyz": "O 0.00 0.00 0.00; Sn -1.11 0.59 1.52; In 2.05 0.63 -0.17; Sn -0.84 1.92 -1.25; Zn 0.63 -2.40 0.76; O -0.66 2.46 0.77; O 1.15 1.95 -1.45; O -1.47 -1.37 1.85; O 1.52 -2.19 -0.93; Zn -1.94 -1.08 -1.90; O -1.39 0.59 -2.62; O -0.02 0.64 3.20", "imaginary_wavenumber_cm⁻¹": 74}, "end": {"metals_about_the_emptied_site": "In2SnZn"}, "end_over_the_start_eV": {"r²SCAN": 0.28, "HSE06": 0.28, "DD-PBE0": 0.29, "HISS": 0.44, "HSE06, relaxed": 0.26}, "barrier_eV": {"r²SCAN": 0.45, "HSE06": 0.49, "DD-PBE0": 0.5, "HISS": 0.68}, "barrier's_range_across_methods": {"eV": 0.23, "percent_of_their_mean": 44}, "zero-point_change_eV": -0.03, "other_saddles_that_slow_it": [{"over_r²SCAN's_highest_eV": {"r²SCAN": -0.04, "HSE06": -0.08, "DD-PBE0": -0.09, "HISS": -0.2}, "imaginary_wavenumber_cm⁻¹": 45, "zero-point_change_eV": 0.01, "prefactor_THz": {"100 °C": 0.97, "250 °C": 1.0, "400 °C": 1.0}}], "rates": {"100 °C": {"prefactor_THz": 7.4, "log10_of_the_rate_per_second": {"r²SCAN": 6.3, "HSE06": 6.1, "DD-PBE0": 5.9, "HISS": 3.6}, "range_in_decades": 2.7}, "250 °C": {"prefactor_THz": 6.5, "log10_of_the_rate_per_second": {"r²SCAN": 8.0, "HSE06": 7.8, "DD-PBE0": 7.7, "HISS": 6.2}, "range_in_decades": 1.8}, "400 °C": {"prefactor_THz": 6.1, "log10_of_the_rate_per_second": {"r²SCAN": 8.9, "HSE06": 8.7, "DD-PBE0": 8.7, "HISS": 7.6}, "range_in_decades": 1.2}}, "notes": ["At the saddle, a run in relaxed HSE06 failed.", "Its rates count the other saddle given too, while the barrier and the prefactor beside them are those of r²SCAN's highest alone. A height over it is from single points at both saddles, as the search left them, with spin tested only at a narrow gap."]}, {"hop": "the vacancy moves", "saddles_on_the_way": 5, "at_the_highest": "a rearrangement on the way", "film's_change": {"furthest_move": "O by 2.88 Å", "move_over_0.5_Å": "13 O, 5 Zn and 2 In", "bonds_broken": "6 In–O, 2 Sn–O and 5 Zn–O", "bonds_made": "7 In–O, 2 Sn–O and 5 Zn–O"}, "saddle": {"its_unstable_mode_moves_most": "In", "moving_O's_metals": "Sn at 2.05 Å (6 O), In at 2.10 Å (5 O), Zn at 2.18 Å (5 O)", "atoms_within_3.5_Å_of_the_moving_O_xyz": "O 0.00 0.00 0.00; Sn 2.04 0.14 -0.03; In -1.13 -1.07 1.40; Zn -0.12 2.16 0.24; O 1.77 0.82 -2.02; In -1.11 -1.62 -2.02; O -2.11 -1.97 -0.35; O 2.08 -0.09 2.07; O -2.11 1.97 0.74; O 2.12 2.17 0.39; O 2.52 -1.69 -0.71; O -0.09 2.96 -1.59; O 0.01 -2.48 2.30; O 0.00 2.55 2.30; O -1.80 0.25 2.98", "imaginary_wavenumber_cm⁻¹": 85}, "end": {"metals_about_the_emptied_site": "Sn2Zn2"}, "end_over_the_start_eV": {"r²SCAN": -1.08, "HSE06": -1.06, "DD-PBE0": -1.05, "HISS": -0.89, "HSE06, relaxed": -1.05}, "barrier_eV": {"r²SCAN": 0.83, "HSE06": 0.85, "DD-PBE0": 0.87, "HISS": 1.03, "HSE06, relaxed": 0.86}, "barrier's_range_across_methods": {"eV": 0.2, "percent_of_their_mean": 22}, "zero-point_change_eV": -0.01, "rates": {"100 °C": {"prefactor_THz": 1.4, "log10_of_the_rate_per_second": {"r²SCAN": 0.9, "HSE06": 0.7, "DD-PBE0": 0.4, "HISS": -1.7, "HSE06, relaxed": 0.6}, "range_in_decades": 2.7}, "250 °C": {"prefactor_THz": 1.3, "log10_of_the_rate_per_second": {"r²SCAN": 4.1, "HSE06": 3.9, "DD-PBE0": 3.8, "HISS": 2.2, "HSE06, relaxed": 3.8}, "range_in_decades": 1.9}, "400 °C": {"prefactor_THz": 1.2, "log10_of_the_rate_per_second": {"r²SCAN": 5.9, "HSE06": 5.7, "DD-PBE0": 5.6, "HISS": 4.4, "HSE06, relaxed": 5.7}, "range_in_decades": 1.5}}}]}, {"charge": "0", "start": {"vacant_O_site_in_the_perfect_film": {"its_metals_(and_how_many_O_each_has)": "Sn at 2.03 Å (6 O), Zn at 2.03 Å (4 O), Sn at 2.09 Å (6 O), In at 2.28 Å (5 O)", "Bader_charge_e": -1.32, "electron's_potential_energy_over_the_mean_at_O_eV": -0.32}, "trapped_electrons": {"of_the_highest_filled_level": "Sn with 5 O has 18% (and gains 0.63 e), Sn with 5 O has 13% (and gains 0.46 e)", "closest_of_those_metals": "Sn–Sn at 2.74 Å, against 3.08 in the perfect film"}}, "search": "13 relaxations at neighbouring places, 14 NEBs and 16 saddles", "ionising": "It can give electrons to the conduction band. In r²SCAN the lowest such way found has its top 0.83 eV over the start. That is only an upper bound, and has no rate, since the band lies well over its true edge at this k-point.", "hops": "None with a converged saddle and its electrons trapped all the way was found within about 3.5 eV, which doesn't show that there is none.", "notes": ["The search went on past any minimum in which its electrons stayed on the same two metals, or in the same lone pair of a Sn, Sb or Ge, and counted that as its own site."]}], "note_on_the_runs": "A run of rough relaxations has up to four, with the time of all and the steps of the longest.", "run_times": ["rough r²SCAN relaxations of a search, in our DFT code, 7 runs (149 atoms): 148 to 1,076 s each on 4 vCPUs (AMD EPYC, Intel Xeon).", "rough r²SCAN bands, with their saddles and descents, in our DFT code, 39 runs (149 atoms): 216 to 3,388 s each on 4 vCPUs (AMD EPYC, Intel Xeon).", "r²SCAN saddle search and single point, in our DFT code, 4 runs (149 atoms): 608 to 1,159 s each on 8 vCPUs (Intel Xeon).", "single points in HSE06, DD-PBE0, HISS, with the search for lower states, in our DFT code, 6 runs (149 atoms): 40 to 50 s each on one H100.", "HSE06 saddle search and single point, in our DFT code, 2 runs (149 atoms): 41 to 55 s each on one H100.", "r²SCAN relaxation and single point, in our DFT code, 3 runs (149 atoms): 149 to 569 s each on 8 vCPUs (AMD EPYC, Intel Xeon).", "HSE06 relaxation and single point, in our DFT code, 3 runs (149 atoms): 21 to 29 s each on one H100.", "the whole cell's rough r²SCAN force constants, by finite differences, in our DFT code, 5 runs (149 atoms): 135 to 219 s each on one H100.", "single point with r²SCAN, then the RPA, in our DFT code, 2 runs (149 atoms): 76 to 78 s each on one H100.", "single points in r²SCAN, HSE06, DD-PBE0, HISS, with the search for lower states, in our DFT code, 2 runs (149 atoms): 39 to 48 s each on one H100."]}